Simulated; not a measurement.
{"material": "R-3m RbNdS₂(10-11) on P4/mmm K₂PtCl₄(111)", "family": "junctions of semiconductors and insulators", "design": {"substrate": "K2PtCl4", "film": "RbNdS2", "fit": 1}, "method": "One abrupt interface between two stoichiometric slabs in vacuum, at 0 K, with the film strained to the substrate. Indices are on the axes of each space group's standard setting. Each crystal was relaxed beforehand in r²SCAN+rVV10 in VASP. The learned potential PET-MAD ranked its faces and endings, and with D3 chose the arrangement, and but for magnetic metals and some other magnets set the film's thinning and inner displacements and each slab's far face, which DFT holds as they are. r²SCAN+rVV10 in our DFT code (PAW, 480 eV, dipole correction) relaxed up to 6 Å on each side of the interface, and the same atoms of each slab alone, for up to three pairs of endings. The values are those of the pair with the highest work of separation less the cost of its two cuts, which is the potential's less what the bare slabs gain in DFT. Band edges are those of the unstrained bulk crystals in HSE06, plus any spin–orbit shift from r²SCAN in VASP, lined up by the atoms' potentials in each slab's middle, and followed to the interface along any field there.", "check_against_measurements": {"summary": "The valence offsets were compared with published measurements on 103 pairs, whatever face was measured, and the conduction offsets on 40, many of them derived from measured gaps. They were 0.91 and 0.93 eV off (root mean square). Half of the valence offsets were within 0.38 eV, but 19 missed by over 1 eV, and the worst by 3.9 eV. Sorted afterwards, those with a face that is said to be made neutral by a partly filled plane, or with a warning of a field, did no better than predicting no change, and those with a gap of over 6 eV were about 1.2 eV off. The work and the dipole are unchecked. About a fifth of the library was added after this comparison: most of its magnets, ordered alloys and semimetals, every crystal of over 24 atoms, and those with Pr, Nd or a noble gas.", "properties": {"valence offset": {"bar": "missed, with a mean error in a change of 0.92 eV, against a bar of 0.35 and 1.76 for predicting no change", "least_change_taken_as_resolved": "0.95 eV"}, "conduction offset": {"bar": "missed, with a mean error in a change of 0.70 eV, against a bar of 0.35 and 1.42 for predicting no change", "least_change_taken_as_resolved": "0.95 eV"}}}, "warnings": ["The 4f electrons of Nd are held in the core, as for a trivalent atom, by pslibrary's PAW files with an added f projector that was set by agreement with VASP.", "In real RbNdS₂, 4f levels can lie inside this gap, which may then be narrower, and neither code has them.", "Nothing tests how far the two crystals would react in time, or whether this interface could be grown. Other faces, endings or oxygen contents can give very different values."], "caution": "Some of these results are doubtful; see the notes after them.", "substrate": {"formula": "K2PtCl4", "space_group": "P4/mmm", "lattice_lengths_A": [6.973, 6.973, 4.049], "face": "(111)", "cells_in_the_ending": 1, "outer_planes_before_relaxing": "Cl, K₂PtCl₂ at 1.5 Å, Cl₂ at 3.0 Å (the cut goes through a plane of Cl₂, and leaves it partly filled, with Cl)", "on_the_relaxed_bare_face": "each element's outermost atom lies at a depth of 0.0 Å for Cl, 1.4 Å for Pt and 1.5 Å for K", "hse06_gap_eV": 3.07, "r2scan_rvv10_gap_without_spin_orbit_coupling_eV": 2.06, "spin_orbit_coupling_included": true, "bare_ionisation_energy_eV": 6.38, "bare_electron_affinity_eV": 3.31}, "film": {"formula": "RbNdS2", "space_group": "R-3m", "lattice_lengths_A": [4.196, 4.196, 22.913], "face": "(10-11)", "cells_in_the_ending": 2, "outer_planes_before_relaxing": "Rb, S₂ at 0.8 Å, Nd₂ at 1.8 Å, S₂ at 2.8 Å", "on_the_relaxed_bare_face": "each element's outermost atom lies at a depth of 0.0 Å for Rb, 0.9 Å for S and 2.1 Å for Nd", "note": "The lattice lengths are the unstrained crystal's, and the bare levels the strained film's.", "hse06_gap_eV": 3.08, "r2scan_rvv10_gap_without_spin_orbit_coupling_eV": 2.53, "spin_orbit_coupling_included": true, "bare_ionisation_energy_eV": 4.87, "bare_electron_affinity_eV": 1.79}, "fit": "2 cells of RbNdS₂(10-11) on 1 of K₂PtCl₄(111), with [01-1-1] along [01-1], in 62.9 Å² and 90 atoms; the film is strained by +0.9% and −3.9% in the plane and +0.1% along its normal", "values": {"valence_offset_eV": 1.24, "conduction_offset_eV": 1.25, "work_of_separation_J_per_m2": 0.49, "shortest_distance_across_A": 2.98, "interface_dipole_eV": -0.28, "alignment": "staggered (type II), with the lower conduction edge in K₂PtCl₄ and the higher valence edge in RbNdS₂"}, "standard_errors": {}, "definitions": {"valence_offset_eV": "The film's valence edge less the substrate's.", "conduction_offset_eV": "The film's conduction edge less the substrate's.", "work_of_separation_J_per_m2": "The energy to part the interface into two relaxed slabs, with the film still strained.", "shortest_distance_across_A": "The shortest distance between an atom of the substrate and one of the film.", "interface_dipole_eV": "How far joining raises the film's levels against the substrate's, from where a common vacuum level puts them."}, "search": ["the learned potential PET-MAD, with D3's dispersion, relaxed 32 placings, and has a work of separation of 0.62 J/m² for this one", "K₂PtCl₄ ends, before relaxing and in one cell of its face, in Cl, K₂PtCl₂ at 1.5 Å, Cl₂ at 3.0 Å (the cut goes through a plane of Cl₂, and leaves it partly filled, with Cl)", "RbNdS₂(10-11) is made neutral by a partly filled outer plane, and ends, before relaxing and in 2 cells of its face, in Rb, S₂ at 0.8 Å, Nd₂ at 1.8 Å, S₂ at 2.8 Å", "the potential has no spin, and was given La in place of Nd"], "other_endings": [], "bonding": "shortest distance across 2.98 Å (Nd–Cl, the film's atom first); contacts within 1.17 times their covalent radii and 0.7 Å of both atoms' shortest: Nd–Cl 3.2 per nm² at 2.98–3.47 Å, S–K 4.8 per nm² at 3.11–3.28 Å, Rb–Cl 6.4 per nm² at 3.22–3.45 Å", "structure": {"cell_A": [[8.063, 0.0, 0.0], [-2.033, 7.802, 0.0], [0.0, 0.0, 56.0]], "symbols": "Cl K K Pt Cl Cl Cl Cl K K Pt Cl Cl Cl Cl K K Pt Cl Cl Cl Cl K K Pt Cl Cl Cl Cl K K Pt Cl Cl Cl Cl K K Pt Cl Cl Cl Rb S S Nd Nd S S Rb Rb S S Nd Nd S S Rb Rb S S Nd Nd S S Rb Rb S S Nd Nd S S Rb Rb S S Nd Nd S S Rb Rb S S Nd Nd S S Rb", "substrate_atoms": 42, "positions_from_the_learned_potential_A": [[6.69, 1.06, 7.6], [4.21, 0.01, 9.07], [7.08, 3.72, 9.07], [-1.96, 7.74, 9.01], [1.51, 1.76, 9.0], [4.7, 5.9, 9.01], [-0.47, 6.59, 10.38], [4.65, 2.63, 10.74], [2.05, 1.49, 12.16], [5.1, 5.44, 12.16], [6.09, 1.53, 12.19], [-0.55, 3.36, 12.18], [2.64, 7.49, 12.18], [7.51, 0.42, 13.64], [2.65, 4.18, 13.83], [0.03, 3.09, 15.3], [3.05, 6.99, 15.3], [4.07, 3.09, 15.3], [5.48, 4.92, 15.3], [2.65, 1.26, 15.3], [5.48, 2.0, 16.77], [0.62, 5.75, 16.96], [6.06, 4.66, 18.43], [3.05, 0.76, 18.43], [2.03, 4.66, 18.43], [3.45, 6.49, 18.43], [0.62, 2.83, 18.43], [3.45, 3.57, 19.9], [-1.42, 7.32, 20.09], [3.85, 6.33, 21.41], [0.95, 2.35, 21.47], [-0.07, 6.23, 21.63], [3.3, 0.32, 21.88], [6.61, 4.38, 21.45], [1.35, 5.06, 23.09], [6.57, 1.19, 23.4], [4.07, 0.67, 25.23], [6.82, 3.96, 24.46], [5.94, 7.8, 24.81], [0.97, 1.93, 25.56], [4.66, 5.95, 24.27], [-0.5, 6.54, 25.94], [5.43, 5.51, 48.4], [3.75, 3.0, 47.45], [2.68, 6.82, 47.51], [2.8, 0.65, 46.43], [1.71, 4.51, 46.38], [-0.64, 6.02, 45.61], [0.45, 2.09, 45.54], [5.59, 3.4, 44.74], [4.55, 7.37, 44.77], [3.68, 0.85, 43.76], [2.66, 4.77, 43.75], [0.36, 6.25, 42.84], [1.4, 2.35, 42.83], [-0.85, 3.85, 41.81], [-1.87, 7.75, 41.81], [5.41, 1.3, 40.98], [4.39, 5.2, 40.98], [1.57, 6.56, 40.16], [2.59, 2.66, 40.16], [0.34, 4.16, 39.19], [1.36, 0.25, 39.19], [7.17, 1.76, 38.22], [6.15, 5.66, 38.22], [3.33, 7.01, 37.39], [4.35, 3.11, 37.39], [1.53, 4.46, 36.57], [2.54, 0.56, 36.57], [0.29, 2.06, 35.6], [-0.73, 5.96, 35.6], [5.08, 7.46, 34.62], [6.1, 3.56, 34.62], [3.28, 4.92, 33.8], [4.3, 1.01, 33.8], [1.48, 2.37, 32.98], [0.46, 6.27, 32.98], [-1.81, 7.77, 31.93], [-0.75, 3.87, 31.89], [5.04, 5.34, 31.0], [6.09, 1.5, 30.94], [3.21, 2.75, 29.88], [2.1, 6.72, 30.17], [1.25, 0.22, 29.32], [0.28, 4.15, 29.2], [6.01, 5.65, 28.31], [7.15, 1.7, 28.21], [5.12, 3.26, 27.1], [3.8, 7.18, 27.58], [2.31, 4.71, 26.27]], "relaxed_positions_A": [[6.69, 1.06, 7.6], [4.21, 0.01, 9.07], [7.08, 3.72, 9.07], [-1.96, 7.74, 9.01], [1.51, 1.76, 9.0], [4.7, 5.9, 9.01], [-0.47, 6.59, 10.38], [4.65, 2.63, 10.74], [2.05, 1.49, 12.16], [5.1, 5.44, 12.16], [6.09, 1.53, 12.19], [-0.55, 3.36, 12.18], [2.64, 7.49, 12.18], [7.51, 0.42, 13.64], [2.65, 4.18, 13.83], [0.03, 3.09, 15.3], [3.05, 6.99, 15.3], [4.07, 3.09, 15.3], [5.48, 4.92, 15.3], [2.65, 1.26, 15.3], [5.48, 2.0, 16.77], [0.62, 5.75, 16.96], [6.06, 4.66, 18.43], [3.05, 0.76, 18.43], [2.03, 4.66, 18.43], [3.45, 6.49, 18.43], [0.62, 2.83, 18.43], [3.45, 3.57, 19.9], [-1.42, 7.32, 20.09], [3.88, 6.35, 21.44], [0.95, 2.3, 21.58], [-0.04, 6.22, 21.59], [3.33, 0.29, 21.78], [6.65, 4.36, 21.44], [1.36, 5.07, 23.04], [6.57, 1.14, 23.37], [4.1, 0.73, 25.38], [6.85, 3.92, 24.52], [5.95, 7.76, 24.77], [1.0, 1.9, 25.48], [4.7, 5.9, 24.25], [-0.5, 6.53, 25.94], [5.41, 5.51, 48.28], [3.73, 3.01, 47.32], [2.66, 6.83, 47.38], [2.77, 0.66, 46.3], [1.69, 4.52, 46.26], [-0.66, 6.02, 45.48], [0.43, 2.1, 45.42], [5.57, 3.41, 44.61], [4.52, 7.38, 44.64], [3.66, 0.86, 43.63], [2.64, 4.78, 43.62], [0.34, 6.26, 42.72], [1.38, 2.36, 42.71], [-0.87, 3.86, 41.68], [-1.89, 7.76, 41.68], [5.39, 1.31, 40.86], [4.37, 5.21, 40.86], [1.55, 6.57, 40.04], [2.57, 2.66, 40.04], [0.32, 4.16, 39.06], [1.33, 0.26, 39.06], [7.14, 1.76, 38.09], [6.13, 5.67, 38.09], [3.31, 7.02, 37.27], [4.33, 3.12, 37.27], [1.51, 4.47, 36.44], [2.52, 0.57, 36.44], [0.27, 2.07, 35.47], [-0.75, 5.97, 35.47], [5.06, 7.47, 34.5], [6.08, 3.57, 34.5], [3.26, 4.92, 33.68], [4.28, 1.02, 33.68], [1.46, 2.38, 32.85], [0.44, 6.28, 32.85], [-1.79, 7.78, 31.9], [-0.75, 3.89, 31.88], [5.08, 5.37, 30.96], [6.11, 1.52, 30.93], [3.2, 2.77, 29.9], [2.12, 6.75, 30.09], [1.26, 0.24, 29.28], [0.29, 4.17, 29.18], [6.06, 5.67, 28.37], [7.13, 1.73, 28.36], [5.17, 3.29, 27.13], [3.92, 7.2, 27.51], [2.34, 4.7, 26.33]], "largest_force_eV_per_A": 0.067}, "notes_on_the_results": {"warnings": ["K₂PtCl₄'s bare levels, and so the dipole, are those of its partly filled plane, and may be far from a real surface's. So may the line-up, where the crystals hardly bond.", "In the slab of RbNdS₂, the elements' potentials have shifted from the bulk's by amounts that differ by 0.25 eV, and their mean places its edges.", "RbNdS₂'s bare levels, and so the dipole, are those of its partly filled plane, and may be far from a real surface's. So may the line-up, where the crystals hardly bond."]}, "run_times": ["structure search with the learned potential PET-MAD and D3 (90 atoms): 183 s on 16 vCPUs (AMD EPYC).", "r²SCAN+rVV10 potentials and edges of a bulk crystal in our DFT code, 2 runs (4 to 7 atoms): 5 to 6 s each on 16 vCPUs (AMD EPYC).", "HSE06 band edges of a bulk crystal in our DFT code (7 atoms): 10 s on 16 vCPUs (Intel Xeon).", "HSE06 band edges of a bulk crystal in our DFT code (4 atoms): 14 s on 16 vCPUs (AMD EPYC).", "r²SCAN+rVV10 relaxation of a slab in our DFT code, 3 runs (42 to 90 atoms): 33 to 486 s each on 16 vCPUs (AMD EPYC, Intel Xeon).", "r²SCAN+rVV10 single point of a slab in our DFT code, 3 runs (42 to 90 atoms): 42 to 144 s each on 16 vCPUs (AMD EPYC, Intel Xeon)."]}